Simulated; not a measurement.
{"material": "Fm-3m Tl₂PtCl₆(111) on P-3m1 CaMg₂As₂(0001)", "family": "junctions of semiconductors and insulators", "design": {"substrate": "CaMg2As2", "film": "Tl2PtCl6", "fit": 1}, "method": "One abrupt interface between two stoichiometric slabs in vacuum, at 0 K, with the film strained to the substrate. Indices are on the axes of each space group's standard setting. Each crystal was relaxed beforehand in r²SCAN+rVV10 in VASP. The learned potential PET-MAD ranked its faces and endings, and with D3 chose the arrangement, and but for magnetic metals and some other magnets set the film's thinning and inner displacements and each slab's far face, which DFT holds as they are. r²SCAN+rVV10 in our DFT code (PAW, 480 eV, dipole correction) relaxed up to 6 Å on each side of the interface, and the same atoms of each slab alone, for up to three pairs of endings. The values are those of the pair with the highest work of separation less the cost of its two cuts, which is the potential's less what the bare slabs gain in DFT. Band edges are those of the unstrained bulk crystals in HSE06, plus any spin–orbit shift from r²SCAN in VASP, lined up by the atoms' potentials in each slab's middle, and followed to the interface along any field there.", "check_against_measurements": {"summary": "The valence offsets were compared with published measurements on 103 pairs, whatever face was measured, and the conduction offsets on 40, many of them derived from measured gaps. They were 0.91 and 0.93 eV off (root mean square). Half of the valence offsets were within 0.38 eV, but 19 missed by over 1 eV, and the worst by 3.9 eV. Sorted afterwards, those with a face that is said to be made neutral by a partly filled plane, or with a warning of a field, did no better than predicting no change, and those with a gap of over 6 eV were about 1.2 eV off. The work and the dipole are unchecked. About a fifth of the library was added after this comparison: most of its magnets, ordered alloys and semimetals, every crystal of over 24 atoms, and those with Pr, Nd or a noble gas.", "properties": {"valence offset": {"bar": "missed, with a mean error in a change of 0.92 eV, against a bar of 0.35 and 1.76 for predicting no change", "least_change_taken_as_resolved": "0.95 eV"}, "conduction offset": {"bar": "missed, with a mean error in a change of 0.70 eV, against a bar of 0.35 and 1.42 for predicting no change", "least_change_taken_as_resolved": "0.95 eV"}}}, "known_limit": "Our DFT code often warns that a k-mesh, which is shifted off Γ, lacks the crystal's symmetry. For 107 bulk crystals with that warning, the HSE06 gaps were within 0.1 eV of VASP's. Its effect on the slabs is untested.", "warnings": ["Nothing tests how far the two crystals would react in time, or whether this interface could be grown. Other faces, endings or oxygen contents can give very different values."], "caution": "Some of these results are doubtful; see the notes after them.", "substrate": {"formula": "CaMg2As2", "space_group": "P-3m1", "lattice_lengths_A": [4.335, 4.335, 7.099], "face": "(0001)", "cells_in_the_ending": 1, "outer_planes_before_relaxing": "Mg, As at 0.8 Å, Ca at 2.6 Å", "on_the_relaxed_bare_face": "each element's outermost atom lies at a depth of 0.0 Å for Mg, 0.6 Å for As and 2.5 Å for Ca", "hse06_gap_eV": 1.84, "r2scan_rvv10_gap_without_spin_orbit_coupling_eV": 1.64, "spin_orbit_coupling_included": true, "bare_ionisation_energy_eV": 3.96, "bare_electron_affinity_eV": 2.11}, "film": {"formula": "Tl2PtCl6", "space_group": "Fm-3m", "lattice_lengths_A": [9.698, 9.698, 9.698], "face": "(111)", "cells_in_the_ending": 1, "outer_planes_before_relaxing": "TlCl₃, Pt at 1.4 Å, TlCl₃ at 2.8 Å", "on_the_relaxed_bare_face": "each element's outermost atom lies at a depth of 0.0 Å for Cl, 0.1 Å for Tl and 1.3 Å for Pt", "note": "The lattice lengths are the unstrained crystal's, and the bare levels the strained film's.", "hse06_gap_eV": 2.56, "r2scan_rvv10_gap_without_spin_orbit_coupling_eV": 1.67, "spin_orbit_coupling_included": true, "bare_ionisation_energy_eV": 7.34, "bare_electron_affinity_eV": 4.78}, "fit": "3 cells of Tl₂PtCl₆(111) on 7 of CaMg₂As₂(0001), with [11-2] along [5-4-10], in 113.9 Å² and 213 atoms; the film is strained by −3.4% and −3.4% in the plane and +2.6% along its normal", "values": {"valence_offset_eV": -2.18, "conduction_offset_eV": -1.47, "work_of_separation_J_per_m2": 0.67, "shortest_distance_across_A": 2.41, "interface_dipole_eV": 1.2, "alignment": "staggered (type II), with the lower conduction edge in Tl₂PtCl₆ and the higher valence edge in CaMg₂As₂"}, "standard_errors": {"valence_offset_eV": 0.2, "conduction_offset_eV": 0.2, "interface_dipole_eV": 0.2}, "definitions": {"valence_offset_eV": "The film's valence edge less the substrate's.", "conduction_offset_eV": "The film's conduction edge less the substrate's.", "work_of_separation_J_per_m2": "The energy to part the interface into two relaxed slabs, with the film still strained.", "shortest_distance_across_A": "The shortest distance between an atom of the substrate and one of the film.", "interface_dipole_eV": "How far joining raises the film's levels against the substrate's, from where a common vacuum level puts them.", "standard_errors": "Rough allowances for tied endings, a field in a slab, charge in r²SCAN's bands or a semimetal's gap on the k-mesh. They aren't statistical, and leave out the method's own error."}, "search": ["the learned potential PET-MAD, with D3's dispersion, relaxed 32 placings, and has a work of separation of 0.84 J/m² for this one", "CaMg₂As₂ ends, before relaxing and in one cell of its face, in Mg, As at 0.8 Å, Ca at 2.6 Å", "Tl₂PtCl₆ ends, before relaxing and in one cell of its face, in TlCl₃, Pt at 1.4 Å, TlCl₃ at 2.8 Å"], "other_endings": [], "bonding": "shortest distance across 2.41 Å (Cl–As, the film's atom first); contacts within 1.17 times their covalent radii and 0.7 Å of both atoms' shortest: Cl–As 0.9 per nm² at 2.41 Å, Cl–Mg 8.8 per nm² at 2.46–2.73 Å, Tl–Mg 0.9 per nm² at 3.30 Å", "structure": {"cell_A": [[-2.168, 11.264, 0.0], [-8.671, -7.509, 0.0], [0.0, 0.0, 56.0]], "symbols": "Mg As Ca As Mg Mg As Ca As Mg Mg As Ca As Mg Mg As Ca As Mg Mg As Ca As Mg Mg As Ca As Mg Mg As Ca As Mg Mg As Ca As Mg Mg As Ca As Mg Mg As Ca As Mg Mg As Ca As Mg Mg As Ca As Mg Mg As Ca As Mg Mg As Ca As Mg Mg As Ca As Mg Mg As Ca As Mg Mg As Ca As Mg Mg As Ca As Mg Mg As Ca As Mg Mg As Ca As Mg Mg As Ca As Mg Tl Cl Cl Cl Pt Cl Cl Cl Tl Tl Cl Cl Cl Pt Cl Cl Cl Tl Tl Cl Cl Cl Pt Cl Cl Cl Tl Tl Cl Cl Cl Pt Cl Cl Cl Tl Tl Cl Cl Cl Pt Cl Cl Cl Tl Tl Cl Cl Cl Pt Cl Cl Cl Tl Tl Cl Cl Cl Pt Cl Cl Cl Tl Tl Cl Cl Cl Pt Cl Cl Cl Tl Tl Cl Cl Cl Pt Cl Cl Cl Tl Tl Cl Cl Cl Pt Cl Cl Cl Tl Tl Cl Cl Cl Pt Cl Cl Cl Tl Tl Cl Cl Cl Pt Cl Cl Cl Tl", "substrate_atoms": 105, "positions_from_the_learned_potential_A": [[-4.34, -2.5, 7.12], [-6.5, -1.25, 7.74], [-6.5, -3.75, 9.57], [-4.34, -2.5, 11.32], [-6.5, -1.25, 12.14], [-4.34, -2.5, 14.04], [-6.5, -1.25, 14.86], [-6.5, -3.75, 16.64], [-4.34, -2.5, 18.42], [-6.5, -1.25, 19.24], [-4.34, -2.5, 21.14], [-6.51, -1.26, 21.92], [-6.5, -3.76, 23.8], [-4.36, -2.47, 25.46], [-6.55, -1.13, 26.37], [-6.51, 1.26, 7.12], [-8.67, 2.51, 7.74], [-8.67, 0.0, 9.57], [-6.5, 1.25, 11.32], [-8.67, 2.5, 12.14], [-6.5, 1.25, 14.04], [-8.67, 2.5, 14.86], [-8.67, -0.0, 16.64], [-6.5, 1.25, 18.42], [-8.67, 2.5, 19.24], [-6.5, 1.25, 21.14], [-8.68, 2.5, 21.92], [-8.7, -0.01, 23.77], [-6.5, 1.25, 25.27], [-8.54, 2.49, 26.33], [-2.17, 1.26, 7.12], [-4.34, 2.51, 7.74], [-4.33, 0.0, 9.57], [-2.17, 1.25, 11.32], [-4.34, 2.5, 12.14], [-2.17, 1.25, 14.04], [-4.34, 2.5, 14.86], [-4.34, -0.0, 16.64], [-2.17, 1.25, 18.42], [-4.34, 2.5, 19.24], [-2.17, 1.25, 21.14], [-4.34, 2.5, 21.9], [-4.34, -0.04, 23.68], [-2.17, 1.25, 25.28], [-4.34, 2.5, 25.97], [-4.34, 5.01, 7.12], [-6.5, 6.26, 7.74], [-6.5, 3.76, 9.57], [-4.34, 5.01, 11.32], [-6.5, 6.26, 12.14], [-4.34, 5.01, 14.04], [-6.5, 6.26, 14.86], [-6.5, 3.75, 16.64], [-4.34, 5.01, 18.42], [-6.5, 6.26, 19.24], [-4.34, 5.01, 21.14], [-6.51, 6.27, 21.92], [-6.53, 3.78, 23.68], [-4.33, 5.0, 25.27], [-6.37, 6.24, 26.36], [-8.67, 5.01, 7.12], [-8.67, -5.0, 7.74], [-8.67, -7.5, 9.57], [-8.67, 5.01, 11.32], [-8.67, -5.01, 12.14], [-8.67, 5.01, 14.04], [-8.67, -5.01, 14.86], [0.0, 0.0, 16.64], [-8.67, 5.01, 18.42], [-8.67, -5.01, 19.24], [-8.67, 5.01, 21.14], [-8.66, -5.01, 21.92], [-10.81, 3.73, 23.77], [-8.62, 5.01, 25.46], [-8.75, -5.11, 26.37], [-8.67, -2.5, 7.12], [-2.17, 6.26, 7.74], [-2.16, 3.76, 9.57], [-8.67, -2.5, 11.32], [-2.17, 6.26, 12.14], [-8.67, -2.5, 14.04], [-2.17, 6.26, 14.86], [-2.17, 3.75, 16.64], [-8.67, -2.5, 18.42], [-2.17, 6.26, 19.24], [-8.67, -2.5, 21.14], [-2.16, 6.27, 21.92], [-2.13, 3.76, 23.68], [-8.69, -2.55, 25.46], [-2.25, 6.16, 26.33], [-2.17, 8.77, 7.12], [-2.17, -1.25, 7.74], [-4.33, 7.51, 9.57], [-2.17, 8.76, 11.32], [-2.17, -1.25, 12.14], [-2.17, 8.76, 14.04], [-2.17, -1.25, 14.86], [-4.34, 7.51, 16.64], [-2.17, 8.76, 18.42], [-2.17, -1.25, 19.24], [-2.17, 8.76, 21.14], [-2.16, -1.26, 21.92], [-4.33, 7.54, 23.77], [-2.17, 8.76, 25.62], [-2.21, -1.14, 26.34], [-1.41, 4.99, 48.83], [-5.77, 1.22, 48.87], [-2.47, 1.85, 48.88], [-4.67, 4.39, 48.87], [-5.03, 6.24, 47.52], [-8.63, -1.24, 46.14], [-3.26, 5.63, 46.13], [-1.05, 3.08, 46.14], [-4.31, 2.49, 45.99], [-5.04, 6.25, 43.18], [-2.87, 3.7, 43.06], [-6.08, 3.13, 43.07], [-3.99, 0.64, 43.06], [-4.31, 2.49, 41.7], [-5.75, 1.29, 40.34], [-2.54, 1.84, 40.34], [-4.63, 4.35, 40.34], [-1.42, 5.0, 40.22], [-4.31, 2.49, 37.44], [-8.65, -1.3, 37.32], [-3.19, 5.64, 37.32], [-1.1, 3.14, 37.32], [-1.42, 5.0, 35.96], [-2.86, 3.79, 34.6], [-8.32, -3.16, 34.6], [-1.74, 6.85, 34.6], [-5.03, 6.25, 34.48], [-1.43, 5.0, 31.95], [-5.78, 1.23, 31.48], [-2.48, 1.86, 31.47], [-4.69, 4.41, 31.47], [-4.98, 6.25, 30.0], [-8.48, -1.12, 28.38], [-3.03, 5.61, 28.81], [-1.1, 3.06, 28.61], [-4.31, 2.49, 29.14], [-3.57, -1.26, 48.83], [-7.93, -5.04, 48.87], [-6.8, 6.86, 48.88], [-6.84, -1.87, 48.87], [-7.2, -0.01, 47.52], [-2.12, 0.01, 46.14], [-5.43, -0.63, 46.13], [-5.39, 8.09, 46.14], [-6.48, -3.77, 45.99], [-7.2, -0.01, 43.18], [-5.03, -2.56, 43.06], [-8.24, -3.12, 43.07], [-8.33, 5.64, 43.06], [-6.48, -3.76, 41.7], [-7.92, -4.97, 40.34], [-6.88, 6.85, 40.34], [-6.8, -1.91, 40.34], [-3.59, -1.26, 40.22], [-6.48, -3.77, 37.44], [-2.14, -0.05, 37.32], [-5.35, -0.62, 37.32], [-5.44, 8.15, 37.32], [-3.59, -1.26, 35.96], [-5.03, -2.47, 34.6], [-3.99, 9.35, 34.6], [-3.91, 0.6, 34.6], [-7.2, -0.01, 34.48], [-3.6, -1.25, 31.95], [-7.93, -5.03, 31.29], [-6.82, 6.89, 31.27], [-6.87, -1.88, 31.28], [-7.23, 0.04, 30.02], [-2.26, -0.17, 28.83], [-5.42, -0.57, 28.6], [-5.37, 7.92, 28.36], [-6.49, -3.76, 28.84], [-7.91, 3.74, 48.83], [-3.6, 7.48, 48.87], [-8.97, 0.6, 48.88], [-2.5, 10.65, 48.87], [-0.69, 1.24, 47.52], [-6.46, 5.02, 46.14], [-9.76, 4.38, 46.13], [-7.56, 1.83, 46.14], [-2.14, 8.75, 45.99], [-0.7, 1.24, 43.18], [-9.37, 2.45, 43.06], [-3.91, 9.39, 43.07], [-1.82, 6.89, 43.06], [-2.14, 8.75, 41.7], [-3.59, 7.55, 40.34], [-9.04, 0.59, 40.34], [-2.46, 10.61, 40.34], [-7.92, 3.75, 40.22], [-2.15, 8.75, 37.44], [-6.48, 4.95, 37.32], [-9.69, 4.39, 37.32], [-7.6, 1.89, 37.32], [-7.92, 3.75, 35.96], [-9.37, 2.54, 34.6], [-6.15, 3.1, 34.6], [-8.24, 5.6, 34.6], [-0.7, 1.24, 34.48], [-7.92, 3.75, 31.95], [-3.67, 7.52, 31.44], [-8.98, 0.55, 31.45], [-2.46, 10.69, 31.46], [-0.72, 1.2, 30.02], [-6.42, 4.99, 28.6], [-9.93, 4.44, 28.4], [-7.65, 2.05, 28.82], [-2.15, 8.76, 28.95]], "relaxed_positions_A": [[-4.34, -2.5, 7.12], [-6.5, -1.25, 7.74], [-6.5, -3.75, 9.57], [-4.34, -2.5, 11.32], [-6.5, -1.25, 12.14], [-4.34, -2.5, 14.04], [-6.5, -1.25, 14.86], [-6.5, -3.75, 16.64], [-4.34, -2.5, 18.42], [-6.5, -1.25, 19.24], [-4.34, -2.5, 21.14], [-6.51, -1.25, 21.96], [-6.52, -3.64, 23.81], [-4.33, -2.44, 25.55], [-6.5, -1.08, 26.46], [-6.51, 1.26, 7.12], [-8.67, 2.51, 7.74], [-8.67, 0.0, 9.57], [-6.5, 1.25, 11.32], [-8.67, 2.5, 12.14], [-6.5, 1.25, 14.04], [-8.67, 2.5, 14.86], [-8.67, 0.0, 16.64], [-6.5, 1.25, 18.42], [-8.67, 2.5, 19.24], [-6.5, 1.25, 21.14], [-8.68, 2.51, 21.95], [-8.7, 0.04, 23.76], [-6.47, 1.26, 25.34], [-8.55, 2.31, 26.43], [-2.17, 1.26, 7.12], [-4.34, 2.51, 7.74], [-4.33, 0.0, 9.57], [-2.17, 1.25, 11.32], [-4.34, 2.5, 12.14], [-2.17, 1.25, 14.04], [-4.34, 2.5, 14.86], [-4.34, 0.0, 16.64], [-2.17, 1.25, 18.42], [-4.34, 2.5, 19.24], [-2.17, 1.25, 21.14], [-4.33, 2.5, 21.9], [-4.33, 0.01, 23.7], [-2.21, 1.26, 25.3], [-4.33, 2.51, 26.16], [-4.34, 5.01, 7.12], [-6.5, 6.26, 7.74], [-6.5, 3.76, 9.57], [-4.34, 5.01, 11.32], [-6.5, 6.26, 12.14], [-4.34, 5.01, 14.04], [-6.5, 6.26, 14.86], [-6.5, 3.75, 16.64], [-4.34, 5.01, 18.42], [-6.5, 6.26, 19.24], [-4.34, 5.01, 21.14], [-6.53, 6.26, 22.01], [-6.43, 3.68, 23.68], [-4.32, 4.98, 25.32], [-6.27, 6.24, 26.45], [-8.67, 5.01, 7.12], [-8.67, -5.0, 7.74], [-8.67, -7.5, 9.57], [-8.67, 5.01, 11.32], [-8.67, -5.01, 12.14], [-8.67, 5.01, 14.04], [-8.67, -5.01, 14.86], [0.0, 0.0, 16.64], [-8.67, 5.01, 18.42], [-8.67, -5.01, 19.24], [-8.67, 5.01, 21.14], [-8.65, -5.0, 21.97], [-10.88, 3.7, 23.74], [-8.6, 5.02, 25.45], [-8.94, -4.98, 26.38], [-8.67, -2.5, 7.12], [-2.17, 6.26, 7.74], [-2.16, 3.76, 9.57], [-8.67, -2.5, 11.32], [-2.17, 6.26, 12.14], [-8.67, -2.5, 14.04], [-2.17, 6.26, 14.86], [-2.17, 3.75, 16.64], [-8.67, -2.5, 18.42], [-2.17, 6.26, 19.24], [-8.67, -2.5, 21.14], [-2.16, 6.27, 21.94], [-2.19, 3.76, 23.68], [-8.71, -2.49, 25.52], [-2.29, 6.21, 26.42], [-2.17, 8.77, 7.12], [-2.17, -1.25, 7.74], [-4.33, 7.51, 9.57], [-2.17, 8.76, 11.32], [-2.17, -1.25, 12.14], [-2.17, 8.76, 14.04], [-2.17, -1.25, 14.86], [-4.34, 7.51, 16.64], [-2.17, 8.76, 18.42], [-2.17, -1.25, 19.24], [-2.17, 8.76, 21.14], [-2.17, -1.26, 21.94], [-4.3, 7.52, 23.77], [-2.17, 8.77, 25.62], [-2.14, -1.1, 26.43], [-1.44, 5.0, 48.79], [-5.8, 1.23, 48.82], [-2.5, 1.86, 48.84], [-4.7, 4.4, 48.82], [-5.06, 6.25, 47.47], [-8.66, -1.23, 46.1], [-3.29, 5.64, 46.09], [-1.08, 3.09, 46.1], [-4.34, 2.5, 45.95], [-5.07, 6.26, 43.14], [-2.9, 3.71, 43.02], [-6.11, 3.15, 43.02], [-4.02, 0.65, 43.02], [-4.34, 2.5, 41.66], [-5.79, 1.3, 40.3], [-2.57, 1.86, 40.3], [-4.66, 4.36, 40.3], [-1.45, 5.01, 40.18], [-4.35, 2.5, 37.4], [-8.68, -1.29, 37.28], [-3.22, 5.65, 37.28], [-1.13, 3.15, 37.27], [-1.45, 5.01, 35.92], [-2.9, 3.8, 34.55], [-8.35, -3.15, 34.55], [-1.77, 6.87, 34.56], [-5.06, 6.26, 34.44], [-1.49, 4.83, 31.85], [-5.87, 1.23, 31.61], [-2.67, 1.94, 31.8], [-4.73, 4.47, 31.6], [-4.99, 6.32, 30.03], [-8.43, -1.19, 28.2], [-3.01, 5.66, 28.87], [-0.96, 3.0, 28.69], [-4.15, 2.45, 29.46], [-3.61, -1.25, 48.79], [-7.97, -5.03, 48.82], [-6.84, 6.87, 48.84], [-6.87, -1.86, 48.82], [-7.23, -0.0, 47.47], [-2.15, 0.02, 46.1], [-5.46, -0.62, 46.09], [-5.42, 8.1, 46.1], [-6.51, -3.76, 45.95], [-7.24, -0.0, 43.14], [-5.06, -2.54, 43.02], [-8.28, -3.11, 43.02], [-8.36, 5.65, 43.02], [-6.51, -3.75, 41.66], [-7.95, -4.96, 40.3], [-6.91, 6.86, 40.3], [-6.83, -1.9, 40.3], [-3.62, -1.25, 40.18], [-6.51, -3.75, 37.4], [-2.17, -0.04, 37.28], [-5.38, -0.61, 37.28], [-5.47, 8.16, 37.27], [-3.62, -1.25, 35.92], [-5.06, -2.46, 34.55], [-4.02, 9.36, 34.55], [-3.94, 0.61, 34.56], [-7.23, 0.0, 34.44], [-3.56, -1.08, 31.84], [-7.86, -5.11, 31.33], [-6.82, 6.98, 31.29], [-6.92, -1.9, 31.3], [-7.29, 0.0, 30.04], [-2.09, -0.21, 28.84], [-5.41, -0.55, 28.7], [-5.43, 7.93, 28.21], [-6.49, -3.76, 28.98], [-7.94, 3.75, 48.79], [-3.63, 7.49, 48.82], [-9.0, 0.61, 48.84], [-2.53, 10.66, 48.82], [-0.72, 1.25, 47.47], [-6.49, 5.03, 46.1], [-9.8, 4.39, 46.09], [-7.59, 1.84, 46.1], [-2.17, 8.76, 45.95], [-0.73, 1.25, 43.14], [-9.4, 2.46, 43.02], [-3.94, 9.4, 43.02], [-1.86, 6.9, 43.02], [-2.17, 8.76, 41.66], [-3.62, 7.56, 40.3], [-9.08, 0.6, 40.3], [-2.5, 10.62, 40.3], [-7.95, 3.76, 40.18], [-2.18, 8.76, 37.4], [-6.51, 4.96, 37.28], [-9.72, 4.4, 37.28], [-7.64, 1.9, 37.27], [-7.95, 3.76, 35.92], [-9.4, 2.55, 34.55], [-6.19, 3.11, 34.55], [-8.28, 5.61, 34.56], [-0.73, 1.25, 34.44], [-7.91, 3.74, 31.85], [-3.71, 7.58, 31.47], [-9.05, 0.45, 31.47], [-2.41, 10.68, 31.53], [-0.57, 1.12, 30.03], [-6.4, 4.99, 28.66], [-9.59, 4.55, 27.6], [-7.73, 2.03, 28.87], [-2.15, 8.78, 29.09]], "largest_force_eV_per_A": 0.069}, "notes_on_the_results": {"warnings": ["In r²SCAN's narrower gaps the two crystals' bands overlap, so charge that passes between them may make the offsets too small.", "The joined cell has rearranged, moving an atom of Cl in Tl₂PtCl₆ by 1.2 Å, and another search could end elsewhere.", "The crystals have begun to react or mix, and the values include that. These atoms have lost at least half of their shortest bonds to their own crystal, and are bonded to the other: 1 Cl of Tl₂PtCl₆ (from Pt to As)."]}, "run_times": ["structure search with the learned potential PET-MAD and D3 (213 atoms): 363 s on 16 vCPUs (AMD EPYC).", "r²SCAN+rVV10 potentials and edges of a bulk crystal in our DFT code, 2 runs (5 to 9 atoms): 7 to 8 s each on 16 vCPUs (AMD EPYC).", "HSE06 band edges of a bulk crystal in our DFT code, 2 runs (5 to 9 atoms): 8 to 12 s each on 16 vCPUs (AMD EPYC).", "r²SCAN+rVV10 relaxation of a slab in our DFT code, 3 runs (105 to 213 atoms): 66 to 1,200 s each on 16 vCPUs (Intel Xeon).", "r²SCAN+rVV10 single point of a slab in our DFT code, 3 runs (105 to 213 atoms): 44 to 412 s each on 16 vCPUs (Intel Xeon)."]}